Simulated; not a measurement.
{"formula": "RaSi7P10", "space_group": "P1", "property": "effective masses", "method": {"name": "r²SCAN without spin–orbit coupling or phonons, as the bare bands' conductivity masses, averaged over each edge's carriers at 300 K", "program": "The DFT code and BoltzTraP2 26.3.1", "known_error": "In our tests against HSE06 with spin–orbit coupling, r²SCAN's mean masses were 8% off for the electrons of 12 semiconductors and 13% off for the holes of nine, which were mostly too light."}, "notes": ["A carrier's mass is the harmonic mean over directions.", "The distance to the next band is the least at one k-point, among the states within 0.1 eV of the edge.", "Coordinates of k are in the reciprocal axes of the conventional cell.", "The remaining notes are on the crystal's structure and ground state.", "Nearly all the compounds of Ra from which the hull is built are copies of like elements' compounds, so a missing competing phase is likelier than usual."], "values": {"electron_mass_mₑ": 0.4, "electron_masses_by_direction_mₑ": {"at 15° from [01−1]": 0.25, "at 13° from [011]": 0.39, "at 12° from the normal to the bc plane": 1.1}, "electron_density_of_states_mass_mₑ": 0.53, "effective_density_of_conduction_states_at_300_K_per_cm3": 9.8e+18, "conduction_bottom_at": "zone-boundary point k = (0, 0, 0.5)", "distance_to_the_next_conduction_band_eV": 0.29, "hole_mass_mₑ": 1.4, "hole_masses_by_direction_mₑ": {"at 4° from [01−1]": 0.78, "at 7° from the normal to the bc plane": 1.5, "at 7° from [011]": 5.7}, "hole_density_of_states_mass_mₑ": 2.6, "effective_density_of_valence_states_at_300_K_per_cm3": 1.1e+20, "valence_top_at": "zone-boundary point k = (0.5, −0.5, 0.5)", "distance_to_the_next_valence_band_eV": 0.28}, "structure": {"cell": {"a": 6.238, "b": 8.198, "c": 8.234, "alpha": 106.83, "beta": 98.68, "gamma": 105.33}, "sites": [["Ra", "1a", -0.0109, -0.0012, -0.0034], ["Si", "1a", 0.0329, 0.8234, 0.4453], ["Si", "1a", 0.2283, 0.5846, 0.0857], ["Si", "1a", 0.4059, 0.2982, 0.7364], ["Si", "1a", 0.4786, 0.6421, 0.5205], ["Si", "1a", 0.5609, 0.01, 0.3611], ["Si", "1a", 0.6576, 0.3827, 0.1703], ["Si", "1a", 0.9377, 0.4638, 0.6165], ["P", "1a", 0.0939, 0.3579, 0.815], ["P", "1a", 0.1999, 0.7242, 0.6416], ["P", "1a", 0.271, 0.0898, 0.4563], ["P", "1a", 0.3467, 0.4333, 0.2516], ["P", "1a", 0.4431, 0.8426, 0.0831], ["P", "1a", 0.5376, 0.1706, 0.911], ["P", "1a", 0.6561, 0.5514, 0.7212], ["P", "1a", 0.747, 0.905, 0.5531], ["P", "1a", 0.8253, 0.2541, 0.3469], ["P", "1a", 0.9111, 0.6366, 0.1644]], "relaxed_in": "r²SCAN", "starting_structure": "a guess, made by putting other elements into another crystal's structure, with its cell estimated from like compounds, by learned potentials and a fit to DFT's volumes"}, "ground_state": {"method": "r²SCAN", "program": "dft", "energy_above_hull_meV_per_atom": 0, "magnetic_order": "none"}, "notes_on_the_results": {"notes": ["The remaining notes are on the crystal's structure and ground state.", "At its size, the gap in r²SCAN is typically 20 to 40% too narrow, by our tests, and can be under half the real one."]}, "run_times": {"this_property": ["r²SCAN single point with band energies, 5 runs (18 atoms, 36 k-points): from 32 s (bands at 88 k-points) to 2.2 min (bands at 320 k-points) on 16 vCPUs, summing to 6.5 min.", "BoltzTraP2, band interpolation and Boltzmann transport (18 atoms, 4 bands, 593 irreducible k-points): 10 s on 4 vCPUs (AMD EPYC).", "Together these used 1.7 vCPU-hours."]}}